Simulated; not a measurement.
{"series": "Paramagnetic Tc on a cation's site, where that cation's formal charge and the defect's charge add to +3, with S = 1", "what_changes": "the host or the site, and with them perhaps the atom that holds the spin", "about": "These values are gathered from the members' own records, and the series may have further members that aren't given here. A pair of members is compared in the methods that have both. The methods disagree on it if two put it in opposite orders, each by more than any stated margin, and it's otherwise too close to tell if one is within that margin. Signs are counted likewise. A percentage is null where the mean size is within the margin. Agreement between methods doesn't show that they're right.", "quantities": [{"quantity": "the isotropic hyperfine coupling of ⁹⁹Tc, in MHz", "methods_and_checks": ["These are calculated by DFT in VASP, in HSE06, a dielectric-dependent PBE0, r²SCAN and PBEsol, all at HSE06's static structure, with no spin–orbit coupling. Even in the hybrids, a small isotropic part can be off by tens of per cent or more for that reason, as each record's tests on radicals show. Each cell has one k-point. For the same spin density a coupling goes as 1/S. Against measured couplings, HSE06's median error in size was 7% for nuclei other than transition-metal guests' own, which passed our check, and 39% for those, which missed it: d³ and d⁵ ions were too small, and the d⁷ and d⁸ ions of Co, Ni and Cu too large."], "members": [{"member": "Tc_Al(0) in α-Al₂O₃", "HSE06": -349.0, "DD-PBE0": -389.0, "r²SCAN": -364.0, "PBEsol": -237.0}, {"member": "Tc_Ga(0) in β-Ga₂O₃", "note": "on site 2 of Ga's 2 kinds (6 O at a mean 2.00 Å in the crystal)", "HSE06": -370.0, "DD-PBE0": -391.0, "r²SCAN": -393.0, "PBEsol": -270.0}, {"member": "Tc_Ge(-1) in rutile GeO₂", "HSE06": -386.0, "DD-PBE0": -400.0, "r²SCAN": -398.0, "PBEsol": -256.0}, {"member": "Tc_Hf(-1) in monoclinic HfO₂", "HSE06": -353.0, "DD-PBE0": -356.0, "r²SCAN": -358.0, "PBEsol": -232.0}, {"member": "Tc_Mg(+1) in rock-salt MgO", "HSE06": -350.0, "DD-PBE0": -395.0, "r²SCAN": -363.0, "PBEsol": -240.0}, {"member": "Tc_Ti(-1) in rutile TiO₂", "note": "the PAW file's error in its metal's a is large", "HSE06": -383.0, "DD-PBE0": -352.0, "r²SCAN": -383.0, "PBEsol": -240.0}, {"member": "Tc_Ti(-1) in tetragonal SrTiO₃", "note": "its own record has a further note", "HSE06": -383.0, "DD-PBE0": -367.0, "r²SCAN": -378.0, "PBEsol": -222.0}, {"member": "Tc_Zr(-1) in monoclinic ZrO₂", "note": "a small coupling of Zr is rough", "HSE06": -350.0, "DD-PBE0": -347.0, "r²SCAN": -357.0, "PBEsol": -230.0}], "agreement": {"margin": 1.0, "all methods": {"on_each_member's_sign": {"agree": 8, "disagree": 0}, "on_each_pair's_order": {"agree": 10, "disagree": 14, "too_close_to_tell": 4}}, "DD-PBE0 against HSE06": {"on_each_member's_sign": {"agree": 8, "disagree": 0}, "on_each_pair's_order": {"agree": 14, "disagree": 10, "too_close_to_tell": 4}, "mean_difference": -9.12, "mean_absolute_difference_as_percent_of_the_mean_size": 5.9, "mean_absolute_difference_in_changes_between_members_as_percent_of_their_mean_size": 165.7}, "r²SCAN against HSE06": {"on_each_member's_sign": {"agree": 8, "disagree": 0}, "on_each_pair's_order": {"agree": 19, "disagree": 4, "too_close_to_tell": 5}, "mean_difference": -8.75, "mean_absolute_difference_as_percent_of_the_mean_size": 2.7, "mean_absolute_difference_in_changes_between_members_as_percent_of_their_mean_size": 55.6}, "PBEsol against HSE06": {"on_each_member's_sign": {"agree": 8, "disagree": 0}, "on_each_pair's_order": {"agree": 14, "disagree": 9, "too_close_to_tell": 5}, "mean_difference": 125.0, "mean_absolute_difference_as_percent_of_the_mean_size": 34.1, "mean_absolute_difference_in_changes_between_members_as_percent_of_their_mean_size": 119.8}}}, {"quantity": "the net spin in the space that is nearer to the guest than to any other atom, in electrons", "methods_and_checks": ["These are calculated by DFT in VASP, in HSE06, a dielectric-dependent PBE0, r²SCAN and PBEsol, all at HSE06's static structure, with no spin–orbit coupling. Even in the hybrids, a small isotropic part can be off by tens of per cent or more for that reason, as each record's tests on radicals show. Each cell has one k-point. For the same spin density a coupling goes as 1/S. Against measured couplings, HSE06's median error in size was 7% for nuclei other than transition-metal guests' own, which passed our check, and 39% for those, which missed it: d³ and d⁵ ions were too small, and the d⁷ and d⁸ ions of Co, Ni and Cu too large."], "members": [{"member": "Tc_Al(0) in α-Al₂O₃", "HSE06": 1.64, "DD-PBE0": 1.655, "r²SCAN": 1.612, "PBEsol": 1.554}, {"member": "Tc_Ga(0) in β-Ga₂O₃", "note": "on site 2 of Ga's 2 kinds (6 O at a mean 2.00 Å in the crystal)", "HSE06": 1.675, "DD-PBE0": 1.678, "r²SCAN": 1.653, "PBEsol": 1.66}, {"member": "Tc_Ge(-1) in rutile GeO₂", "HSE06": 1.625, "DD-PBE0": 1.625, "r²SCAN": 1.598, "PBEsol": 1.569}, {"member": "Tc_Hf(-1) in monoclinic HfO₂", "HSE06": 1.697, "DD-PBE0": 1.69, "r²SCAN": 1.672, "PBEsol": 1.613}, {"member": "Tc_Mg(+1) in rock-salt MgO", "HSE06": 1.639, "DD-PBE0": 1.66, "r²SCAN": 1.605, "PBEsol": 1.537}, {"member": "Tc_Ti(-1) in rutile TiO₂", "note": "the PAW file's error in its metal's a is large", "HSE06": 1.68, "DD-PBE0": 1.631, "r²SCAN": 1.661, "PBEsol": 1.47}, {"member": "Tc_Ti(-1) in tetragonal SrTiO₃", "note": "its own record has a further note", "HSE06": 1.719, "DD-PBE0": 1.683, "r²SCAN": 1.696, "PBEsol": 1.368}, {"member": "Tc_Zr(-1) in monoclinic ZrO₂", "note": "a small coupling of Zr is rough", "HSE06": 1.702, "DD-PBE0": 1.691, "r²SCAN": 1.682, "PBEsol": 1.624}], "agreement": {"margin": 0.02, "all methods": {"on_each_member's_sign": {"agree": 8, "disagree": 0}, "on_each_pair's_order": {"agree": 9, "disagree": 12, "too_close_to_tell": 7}}, "DD-PBE0 against HSE06": {"on_each_member's_sign": {"agree": 8, "disagree": 0}, "on_each_pair's_order": {"agree": 13, "disagree": 2, "too_close_to_tell": 13}, "mean_difference": -0.008, "mean_absolute_difference_as_percent_of_the_mean_size": 1.1, "mean_absolute_difference_in_changes_between_members_as_percent_of_their_mean_size": 69.1}, "r²SCAN against HSE06": {"on_each_member's_sign": {"agree": 8, "disagree": 0}, "on_each_pair's_order": {"agree": 20, "disagree": 0, "too_close_to_tell": 8}, "mean_difference": -0.0247, "mean_absolute_difference_as_percent_of_the_mean_size": 1.5, "mean_absolute_difference_in_changes_between_members_as_percent_of_their_mean_size": 14.1}, "PBEsol against HSE06": {"on_each_member's_sign": {"agree": 8, "disagree": 0}, "on_each_pair's_order": {"agree": 10, "disagree": 11, "too_close_to_tell": 7}, "mean_difference": -0.123, "mean_absolute_difference_as_percent_of_the_mean_size": 7.3, "mean_absolute_difference_in_changes_between_members_as_percent_of_their_mean_size": 278.2}}}]}